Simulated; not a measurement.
{"formula": "RbCe2SbS8", "space_group": "Cm", "property": "Bader charges", "method": {"name": "r²SCAN+rVV10, with Bader's analysis of the density", "program": "our DFT code", "known_error": "In our tests on over 100 crystals, our DFT code's and VASP's mean charges of an element differed by 0.01 e in the median, and by about 0.3 e at most, in perchlorates, where our DFT code's match a calculation with all the electrons."}, "notes": ["Sites are numbered by element in the order of the structure's list, and are given only where an element's atoms differ by 0.05 e or more.", "A Bader charge is not an oxidation state: in a salt it's usually smaller, and in an alloy it also counts how the atoms share the space.", "Our own script averages the atoms' charges, and gives any maximum of the density on a bond between two like atoms of a non-metal or metalloid to those atoms.", "The values leave out spin–orbit coupling.", "The remaining notes are on the crystal's structure and ground state.", "r²SCAN leaves the 4f electron of trivalent Ce at the Fermi level, which can make an insulator a metal. A partly filled 4f shell has several states in r²SCAN, and a calculation can end in one that is up to 0.1 eV per atom above the lowest.", "Without spin–orbit coupling, a narrow gap in r²SCAN+rVV10 of a compound of Sb, Te, Hg or Tl can be too wide as well as too narrow.", "With spin–orbit coupling a gap in r²SCAN+rVV10 is usually too narrow, so it needn't be nearer the real one than the gap without."], "caution": "The crystal's structure or ground state is in some doubt; see the notes after the results.", "values": {"mean_charges_e": {"Rb": 0.82, "Ce": 1.93, "Sb": 1.26, "S": -0.74}, "charges_of_unlike_sites_e": {"S1": -0.96, "S2": -0.95, "S3": -0.5, "S4": -0.51, "S5": -1.01}, "mean_basin_volumes_Å3": {"Rb": 25.3, "Ce": 17.9, "Sb": 25.8, "S": 27.9}}, "structure": {"cell": {"a": 8.073, "b": 11.211, "c": 7.159, "beta": 106.63}, "sites": [["Rb", "2a", 0, 0, 0], ["Ce", "4b", 0.1308, 0.2497, 0.5331], ["Sb", "2a", 0.4579, 0, 0.839], ["S", "2a", 0.1622, 0, 0.6198], ["S", "2a", 0.6434, 0, 0.6225], ["S", "4b", 0.3208, 0.167, 0.2809], ["S", "4b", 0.3156, 0.3502, 0.293], ["S", "4b", 0.4487, 0.238, 0.8012]], "relaxed_in": "r²SCAN+rVV10", "starting_structure": "a guess, made by putting other elements into another crystal's structure, and relaxing or resizing it with learned potentials"}, "ground_state": {"method": "r²SCAN+rVV10", "program": "our DFT code", "energy_above_hull_meV_per_atom": 4, "magnetic_order": "none"}, "notes_on_the_results": {"notes": ["The remaining notes are on the crystal's structure and ground state.", "Its Ce comes out tetravalent, with no moment, which is doubtful in a compound without N, O, F or Cl: in our tests Ce was trivalent in all 30 such compounds that had a gap and a measured structure, though most of their formulas ask for that. So the real crystal, if it exists, may have moments on Ce, and then a narrower gap or none, whatever the method's usual error."]}, "run_times": {"this_property": ["Our DFT code, r²SCAN+rVV10 single point with Bader charges (12 atoms, 128 k-points): 38 s on 16 vCPUs (AMD EPYC)."]}}